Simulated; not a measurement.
{"material": "F-43m GaSb(110) on I-42d CdGeAs₂(101)", "family": "junctions of semiconductors and insulators", "design": {"substrate": "CdGeAs2", "film": "GaSb", "fit": 1}, "method": "One abrupt interface between two stoichiometric slabs in vacuum, at 0 K, with the film strained to the substrate. Indices are on the axes of each space group's standard setting. Each crystal was relaxed beforehand in r²SCAN+rVV10 in VASP. The learned potential PET-MAD ranked its faces and endings, and with D3 chose the arrangement, and but for magnetic metals and some other magnets set the film's thinning and inner displacements and each slab's far face, which DFT holds as they are. r²SCAN+rVV10 in our DFT code (PAW, 480 eV, dipole correction) relaxed up to 6 Å on each side of the interface, and the same atoms of each slab alone, for up to three pairs of endings. The values are those of the pair with the highest work of separation less the cost of its two cuts, which is the potential's less what the bare slabs gain in DFT. Band edges are those of the unstrained bulk crystals in HSE06, plus any spin–orbit shift from r²SCAN in VASP, lined up by the atoms' potentials in each slab's middle, and followed to the interface along any field there.", "check_against_measurements": {"summary": "The valence offsets were compared with published measurements on 103 pairs, whatever face was measured, and the conduction offsets on 40, many of them derived from measured gaps. They were 0.91 and 0.93 eV off (root mean square). Half of the valence offsets were within 0.38 eV, but 19 missed by over 1 eV, and the worst by 3.9 eV. Sorted afterwards, those with a face that is said to be made neutral by a partly filled plane, or with a warning of a field, did no better than predicting no change, and those with a gap of over 6 eV were about 1.2 eV off. The work and the dipole are unchecked. About a fifth of the library was added after this comparison: most of its magnets, ordered alloys and semimetals, every crystal of over 24 atoms, and those with Pr, Nd or a noble gas.", "properties": {"valence offset": {"bar": "missed, with a mean error in a change of 0.92 eV, against a bar of 0.35 and 1.76 for predicting no change", "least_change_taken_as_resolved": "0.95 eV"}, "conduction offset": {"bar": "missed, with a mean error in a change of 0.70 eV, against a bar of 0.35 and 1.42 for predicting no change", "least_change_taken_as_resolved": "0.95 eV"}}}, "known_limit": "Our DFT code often warns that a k-mesh, which is shifted off Γ, lacks the crystal's symmetry. For 107 bulk crystals with that warning, the HSE06 gaps were within 0.1 eV of VASP's. Its effect on the slabs is untested.", "warnings": ["Nothing tests how far the two crystals would react in time, or whether this interface could be grown. Other faces, endings or oxygen contents can give very different values."], "caution": "Some of these results are doubtful; see the notes after them.", "substrate": {"formula": "CdGeAs2", "space_group": "I-42d", "lattice_lengths_A": [5.96, 5.96, 11.266], "face": "(101)", "cells_in_the_ending": 2, "outer_planes_before_relaxing": "Cd, As at 0.7 Å, Cd at 1.3 Å, As₂ at 2.1 Å", "on_the_relaxed_bare_face": "each element's outermost atom lies at a depth of 0.0 Å for As, 0.5 Å for Cd and 2.1 Å for Ge", "hse06_gap_eV": 0.45, "r2scan_rvv10_gap_without_spin_orbit_coupling_eV": 0.15, "spin_orbit_coupling_included": true, "bare_ionisation_energy_eV": 4.88, "bare_electron_affinity_eV": 4.42}, "film": {"formula": "GaSb", "space_group": "F-43m", "lattice_lengths_A": [6.11, 6.11, 6.11], "face": "(110)", "cells_in_the_ending": 1, "outer_planes_before_relaxing": "GaSb, GaSb at 2.2 Å", "on_the_relaxed_bare_face": "each element's outermost atom lies at a depth of 0.0 Å for Sb and 0.8 Å for Ga", "note": "The lattice lengths are the unstrained crystal's, and the bare levels the strained film's.", "hse06_gap_eV": 0.61, "r2scan_rvv10_gap_without_spin_orbit_coupling_eV": 0.49, "spin_orbit_coupling_included": true, "bare_ionisation_energy_eV": 4.5, "bare_electron_affinity_eV": 3.89}, "fit": "3 cells of GaSb(110) on 2 of CdGeAs₂(101), with [001] along [010], in 76.0 Å² and 146 atoms; the film is strained by −1.7% and −2.5% in the plane and +1.4% along its normal", "values": {"valence_offset_eV": 0.39, "conduction_offset_eV": 0.55, "work_of_separation_J_per_m2": 0.72, "shortest_distance_across_A": 2.4, "interface_dipole_eV": 0.02, "alignment": "staggered (type II), with the lower conduction edge in CdGeAs₂ and the higher valence edge in GaSb"}, "standard_errors": {"valence_offset_eV": 0.2, "conduction_offset_eV": 0.2, "interface_dipole_eV": 0.2}, "definitions": {"valence_offset_eV": "The film's valence edge less the substrate's.", "conduction_offset_eV": "The film's conduction edge less the substrate's.", "work_of_separation_J_per_m2": "The energy to part the interface into two relaxed slabs, with the film still strained.", "shortest_distance_across_A": "The shortest distance between an atom of the substrate and one of the film.", "interface_dipole_eV": "How far joining raises the film's levels against the substrate's, from where a common vacuum level puts them.", "standard_errors": "Rough allowances for tied endings, a field in a slab, charge in r²SCAN's bands or a semimetal's gap on the k-mesh. They aren't statistical, and leave out the method's own error."}, "search": ["the learned potential PET-MAD, with D3's dispersion, relaxed 32 placings, and has a work of separation of 0.74 J/m² for this one", "CdGeAs₂(101) is made neutral by a partly filled outer plane, and ends, before relaxing and in 2 cells of its face, in Cd, As at 0.7 Å, Cd at 1.3 Å, As₂ at 2.1 Å", "GaSb ends, before relaxing and in one cell of its face, in GaSb, GaSb at 2.2 Å"], "other_endings": [], "bonding": "shortest distance across 2.40 Å (Ga–As, the film's atom first); contacts within 1.17 times their covalent radii and 0.7 Å of both atoms' shortest: Ga–As 2.6 per nm² at 2.40–2.56 Å, Ga–Cd 1.3 per nm² at 2.59 Å, Sb–Cd 2.6 per nm² at 2.73–3.01 Å, Sb–Ge 1.3 per nm² at 2.88 Å, Sb–As 1.3 per nm² at 2.93 Å", "structure": {"cell_A": [[5.96, 0.0, 0.0], [0.0, 12.745, 0.0], [0.0, 0.0, 64.0]], "symbols": "Cd As Cd As As Ge Ge As As Ge Ge As As Cd Cd As As Cd Cd As As Ge Ge As As Ge Ge As As Cd Cd As As Cd Cd As As Ge Ge As As Ge Ge As As Cd Cd As As Cd Cd As As Ge Ge As As Ge Ge As As Cd Cd As As Cd Cd As As Ge Ge As As Ge Ge As As Cd As Cd Ga Sb Ga Sb Ga Sb Ga Sb Ga Sb Ga Sb Ga Sb Ga Sb Ga Sb Ga Sb Ga Sb Ga Sb Ga Sb Ga Sb Ga Sb Ga Sb Ga Sb Ga Sb Ga Sb Ga Sb Ga Sb Ga Sb Ga Sb Ga Sb Ga Sb Ga Sb Ga Sb Ga Sb Ga Sb Ga Sb Ga Sb Ga Sb Ga Sb", "substrate_atoms": 80, "positions_from_the_learned_potential_A": [[2.91, 5.74, 7.55], [0.98, 7.26, 7.07], [2.51, 9.0, 8.34], [1.27, 11.3, 8.6], [4.72, 4.45, 8.76], [2.65, 0.14, 9.75], [0.04, 6.52, 9.19], [4.61, 8.47, 9.86], [1.61, 2.26, 9.56], [5.91, 10.43, 10.48], [3.03, 4.04, 10.52], [4.54, 12.38, 11.09], [1.52, 5.92, 11.06], [0.11, 1.72, 11.74], [2.96, 7.97, 11.86], [1.3, 9.92, 12.47], [4.32, 3.53, 12.51], [2.98, 11.85, 13.14], [5.96, 5.48, 13.14], [1.49, 1.13, 13.95], [4.47, 7.5, 13.95], [2.98, 2.99, 14.46], [5.96, 9.36, 14.46], [4.64, 11.3, 15.12], [1.66, 4.93, 15.12], [5.96, 0.5, 15.78], [2.98, 6.87, 15.78], [4.47, 2.36, 16.29], [1.49, 8.73, 16.29], [5.96, 4.38, 17.1], [2.98, 10.76, 17.1], [1.32, 12.7, 17.75], [4.3, 6.33, 17.75], [2.98, 1.89, 18.41], [5.96, 8.27, 18.41], [1.49, 3.92, 19.22], [4.47, 10.29, 19.22], [2.98, 5.78, 19.73], [5.96, 12.15, 19.73], [4.64, 1.35, 20.39], [1.66, 7.72, 20.39], [5.96, 3.29, 21.05], [2.98, 9.66, 21.05], [4.47, 5.15, 21.55], [1.49, 11.52, 21.55], [5.96, 7.17, 22.36], [2.98, 0.8, 22.36], [1.32, 2.74, 23.02], [4.3, 9.11, 23.02], [2.98, 4.68, 23.68], [5.96, 11.05, 23.68], [1.49, 6.7, 24.49], [4.47, 0.33, 24.49], [2.98, 8.56, 25.0], [5.96, 2.19, 25.0], [4.64, 4.13, 25.66], [1.66, 10.51, 25.66], [5.96, 6.07, 26.32], [2.98, 12.45, 26.32], [4.47, 7.94, 26.82], [1.49, 1.56, 26.82], [5.96, 9.96, 27.63], [2.98, 3.59, 27.63], [1.39, 5.6, 28.24], [4.27, 11.83, 28.34], [3.04, 7.52, 29.08], [5.92, 1.03, 28.87], [1.42, 9.48, 29.9], [4.55, 3.14, 29.59], [2.96, 11.32, 30.37], [0.0, 5.06, 30.14], [4.62, 6.84, 31.2], [1.67, 0.6, 30.8], [0.09, 8.78, 31.86], [2.96, 2.62, 31.34], [4.45, 10.73, 32.32], [1.73, 4.69, 31.85], [5.84, 0.2, 32.67], [4.49, 2.39, 33.13], [5.06, 5.01, 33.27], [2.56, 10.54, 56.14], [1.28, 8.42, 56.93], [0.08, 8.43, 54.55], [4.5, 10.55, 54.4], [3.01, 6.3, 52.23], [1.49, 8.42, 52.28], [0.05, 8.41, 50.06], [4.49, 6.29, 50.06], [3.03, 6.29, 47.87], [1.51, 8.41, 47.87], [0.05, 8.41, 45.68], [4.49, 6.29, 45.68], [3.03, 6.29, 43.49], [1.51, 8.41, 43.49], [0.05, 8.41, 41.3], [4.49, 6.29, 41.3], [3.0, 6.35, 39.15], [1.47, 8.44, 39.05], [0.13, 8.41, 36.72], [4.45, 6.38, 36.97], [3.18, 6.24, 34.65], [1.51, 8.34, 34.32], [2.56, 2.05, 56.14], [1.28, 12.67, 56.93], [0.08, 12.68, 54.55], [4.5, 2.05, 54.4], [3.01, 10.54, 52.23], [1.49, 12.67, 52.28], [0.05, 12.66, 50.06], [4.49, 10.54, 50.06], [3.03, 10.54, 47.87], [1.51, 12.66, 47.87], [0.05, 12.66, 45.68], [4.49, 10.54, 45.68], [3.03, 10.54, 43.49], [1.51, 12.66, 43.49], [0.05, 12.66, 41.3], [4.49, 10.54, 41.3], [3.08, 10.51, 39.04], [1.52, 12.62, 39.14], [0.05, 12.61, 36.95], [4.49, 10.49, 36.75], [3.05, 10.5, 34.45], [1.54, 12.62, 34.83], [2.56, 6.3, 56.14], [1.28, 4.17, 56.93], [0.08, 4.18, 54.55], [4.5, 6.3, 54.4], [3.01, 2.05, 52.23], [1.49, 4.17, 52.28], [0.05, 4.17, 50.06], [4.49, 2.04, 50.06], [3.03, 2.04, 47.87], [1.51, 4.17, 47.87], [0.05, 4.17, 45.68], [4.49, 2.04, 45.68], [3.03, 2.04, 43.49], [1.51, 4.17, 43.49], [0.05, 4.17, 41.3], [4.49, 2.04, 41.3], [2.99, 2.02, 39.15], [1.52, 4.19, 39.13], [5.91, 4.21, 37.02], [4.49, 2.02, 37.02], [2.93, 2.05, 34.91], [1.46, 4.26, 34.84]], "relaxed_positions_A": [[2.91, 5.74, 7.55], [0.98, 7.26, 7.07], [2.51, 9.0, 8.34], [1.27, 11.3, 8.6], [4.72, 4.45, 8.76], [2.65, 0.14, 9.75], [0.04, 6.52, 9.19], [4.61, 8.47, 9.86], [1.61, 2.26, 9.56], [5.91, 10.43, 10.48], [3.03, 4.04, 10.52], [4.54, 12.38, 11.09], [1.52, 5.92, 11.06], [0.11, 1.72, 11.74], [2.96, 7.97, 11.86], [1.3, 9.92, 12.47], [4.32, 3.53, 12.51], [2.98, 11.85, 13.14], [5.96, 5.48, 13.14], [1.49, 1.13, 13.95], [4.47, 7.5, 13.95], [2.98, 2.99, 14.46], [5.96, 9.36, 14.46], [4.64, 11.3, 15.12], [1.66, 4.93, 15.12], [5.96, 0.5, 15.78], [2.98, 6.87, 15.78], [4.47, 2.36, 16.29], [1.49, 8.73, 16.29], [5.96, 4.38, 17.1], [2.98, 10.76, 17.1], [1.32, 12.7, 17.75], [4.3, 6.33, 17.75], [2.98, 1.89, 18.41], [5.96, 8.27, 18.41], [1.49, 3.92, 19.22], [4.47, 10.29, 19.22], [2.98, 5.78, 19.73], [5.96, 12.15, 19.73], [4.64, 1.35, 20.39], [1.66, 7.72, 20.39], [5.96, 3.29, 21.05], [2.98, 9.66, 21.05], [4.47, 5.15, 21.55], [1.49, 11.52, 21.55], [5.96, 7.17, 22.36], [2.98, 0.8, 22.36], [1.32, 2.74, 23.02], [4.3, 9.11, 23.02], [2.98, 4.68, 23.68], [5.96, 11.05, 23.68], [1.49, 6.7, 24.49], [4.47, 0.33, 24.49], [2.98, 8.56, 25.0], [5.96, 2.19, 25.0], [4.64, 4.13, 25.66], [1.66, 10.51, 25.66], [5.96, 6.07, 26.32], [2.98, 12.45, 26.32], [4.47, 7.94, 26.82], [1.49, 1.56, 26.82], [5.96, 9.96, 27.63], [2.98, 3.59, 27.63], [1.39, 5.59, 28.25], [4.26, 11.82, 28.34], [3.02, 7.54, 29.06], [5.92, 1.02, 28.88], [1.4, 9.48, 29.91], [4.55, 3.15, 29.59], [2.95, 11.3, 30.38], [0.03, 5.03, 30.19], [4.63, 6.85, 31.12], [1.69, 0.58, 30.8], [0.07, 8.77, 31.87], [2.99, 2.57, 31.35], [4.44, 10.71, 32.33], [1.79, 4.66, 31.89], [5.84, 0.18, 32.67], [4.54, 2.41, 33.13], [4.95, 5.1, 33.25], [2.55, 10.56, 56.13], [1.27, 8.43, 56.92], [0.07, 8.44, 54.54], [4.49, 10.56, 54.39], [3.0, 6.31, 52.22], [1.47, 8.43, 52.27], [0.03, 8.43, 50.06], [4.47, 6.3, 50.05], [3.01, 6.3, 47.86], [1.49, 8.43, 47.86], [0.03, 8.43, 45.67], [4.47, 6.3, 45.67], [3.01, 6.3, 43.48], [1.49, 8.43, 43.48], [0.03, 8.43, 41.29], [4.47, 6.3, 41.29], [2.97, 6.35, 39.16], [1.46, 8.46, 39.04], [0.11, 8.43, 36.73], [4.42, 6.41, 36.99], [3.17, 6.3, 34.68], [1.48, 8.38, 34.34], [2.55, 2.06, 56.13], [1.27, 12.68, 56.92], [0.07, 12.69, 54.54], [4.49, 2.07, 54.39], [3.0, 10.56, 52.22], [1.47, 12.68, 52.27], [0.03, 12.68, 50.06], [4.47, 10.55, 50.05], [3.01, 10.55, 47.86], [1.49, 12.68, 47.86], [0.03, 12.68, 45.67], [4.47, 10.55, 45.67], [3.01, 10.55, 43.48], [1.49, 12.68, 43.48], [0.03, 12.68, 41.29], [4.47, 10.55, 41.29], [3.07, 10.52, 39.03], [1.5, 12.63, 39.12], [0.04, 12.63, 36.94], [4.48, 10.5, 36.75], [3.05, 10.52, 34.46], [1.55, 12.64, 34.82], [2.55, 6.31, 56.13], [1.27, 4.19, 56.92], [0.07, 4.19, 54.54], [4.49, 6.32, 54.39], [3.0, 2.06, 52.22], [1.47, 4.19, 52.27], [0.03, 4.18, 50.06], [4.47, 2.06, 50.05], [3.01, 2.06, 47.86], [1.49, 4.18, 47.86], [0.03, 4.18, 45.67], [4.47, 2.06, 45.67], [3.01, 2.06, 43.48], [1.49, 4.18, 43.48], [0.03, 4.18, 41.29], [4.47, 2.06, 41.29], [2.97, 2.04, 39.14], [1.49, 4.2, 39.09], [5.86, 4.24, 36.97], [4.47, 2.04, 37.01], [2.94, 2.08, 34.88], [1.45, 4.3, 34.78]], "largest_force_eV_per_A": 0.012}, "notes_on_the_results": {"warnings": ["CdGeAs₂'s bare levels, and so the dipole, are those of its partly filled plane, and may be far from a real surface's. So may the line-up, where the crystals hardly bond.", "In r²SCAN's narrower gaps the two crystals' bands overlap, so charge that passes between them may make the offsets too small.", "The joined cell has rearranged, moving an atom of Cd in CdGeAs₂ by 1.9 Å, and another search could end elsewhere."]}, "run_times": ["structure search with the learned potential PET-MAD and D3 (146 atoms): 255 s on 16 vCPUs (Intel Xeon).", "r²SCAN+rVV10 potentials and edges of a bulk crystal in our DFT code, 2 runs (2 to 8 atoms): 4 to 8 s each on 16 vCPUs (AMD EPYC).", "HSE06 band edges of a bulk crystal in our DFT code, 2 runs (2 to 8 atoms): 8 to 21 s each on 16 vCPUs (AMD EPYC).", "r²SCAN+rVV10 relaxation of a slab in our DFT code, 3 runs (66 to 146 atoms): 98 to 1,431 s each on 16 vCPUs (Intel Xeon).", "r²SCAN+rVV10 single point of a slab in our DFT code, 3 runs (66 to 146 atoms): 51 to 322 s each on 16 vCPUs (Intel Xeon)."]}